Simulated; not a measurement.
{"formula": "Ti5AgSb3", "space_group": "P6_3/mcm", "property": "Bader charges", "method": {"name": "r²SCAN, with Bader's analysis of the density", "program": "our DFT code", "known_error": "In our tests on over 100 crystals, our DFT code's and VASP's mean charges of an element differed by 0.01 e in the median, and by about 0.3 e at most, in perchlorates, where our DFT code's match a calculation with all the electrons."}, "notes": ["Sites are numbered by element in the order of the structure's list, and are given only where an element's atoms differ by 0.05 e or more.", "A Bader charge is not an oxidation state: in a salt it's usually smaller, and in an alloy it also counts how the atoms share the space.", "Our own script averages the atoms' charges, and gives any maximum of the density on a bond between two like atoms of a non-metal or metalloid to those atoms.", "Electrons between the atoms, as in an electride, count as an atom's unless the density has a maximum there.", "The values leave out spin–orbit coupling."], "caution": "The crystal's structure or ground state is in some doubt; see the notes after the results.", "structure": {"cell": {"a": 8.253, "c": 5.588}, "sites": [["Ti", "4d", "1/3", "2/3", 0], ["Ti", "6g", 0.2863, 0, 0.25], ["Ag", "2b", 0, 0, 0], ["Sb", "6g", 0.623, 0, 0.25]], "relaxed_in": "r²SCAN", "starting_structure": "a guess, made by putting other elements into another crystal's structure, and relaxing or resizing it with learned potentials"}, "values": {"mean_charges_e": {"Ti": 1.08, "Ag": -0.84, "Sb": -1.52}, "charges_of_unlike_sites_e": {"Ti1": 0.93, "Ti2": 1.18}, "mean_basin_volumes_Å3": {"Ti": 12.1, "Ag": 19.8, "Sb": 28.1}}, "ground_state": {"method": "r²SCAN", "program": "our DFT code", "energy_above_hull_meV_per_atom": 24, "magnetic_order": "ferrimagnetic", "kind_of_order_is_decided_in_this_method": false}, "notes_on_the_results": {"notes": ["The remaining notes are on the crystal's structure and ground state.", "The magnetic order is undecided, since the lowest states are too close to rank with confidence. Only some starts reach its moments, and DFT often gives such a metal moments that the real one lacks, so this one's may not be real.", "In its magnetic order, a distortion shifts atoms by up to 0.01 Å, which is averaged out in the structure that is given."]}, "run_times": {"this_property": ["Our DFT code, r²SCAN single point with Bader charges (18 atoms, 288 k-points, spin-polarised): 80 s on 16 vCPUs (Intel Xeon)."]}}